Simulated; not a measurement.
{"property": "local vibrational modes of a defect", "host": "β-Si₃N₄", "formula": "Si3N4", "defect": "C on a site of Si paired with Ge on a site of Si", "symbol": "C_Si–Ge_Si", "charge": "+1", "space_group_of_the_host": "P6_3/m", "series": ["Local modes of C on a site of Si paired with another defect, in β-Si₃N₄", "Local modes of C_Si–Ge_Si in β-Si₃N₄, by charge", "Local modes of C_Si–Ge_Si(+1) across hosts"], "method": "Every value is calculated by DFT, and not measured, in the plane-wave PAW program VASP 6.6.1, and is in the meta-GGA r²SCAN unless it's under another method's name. The cell has 84 sites, on the lattice of r²SCAN in our DFT code, with one mean-value k-point, a cutoff of 500 eV and the PAW files C_GW_new, Ge_d, N_GW_new and Si. Its charge has a uniform background, and its forces no correction for that. Each run began with a rough one in PBEsol, from neutral atoms, whose mismatch in charge can set off a BRMIX warning there. The form and spin that it starts from were the lowest at this charge in HSE06, in a search of many sites, shapes and spins in our DFT code, on an earlier build, in which this charge is stable for some Fermi levels. That leaves out states whose carrier spreads into the host's bands. Such a search misses a lower form in about 4% of cases. r²SCAN relaxed that start, and moved the light atom (C#1) by ±0.02 Å along three axes. The other force constants began as the perfect supercell's in r²SCAN, with guessed springs for new bonds. Those that a local mode needs were then calculated, by further moves along it, until at least 95% of it lay along calculated moves. That analysis is by our own code. To compare methods, the screened hybrid HSE06 and the GGAs PBEsol and RPBE were each set to relax the defect in that cell, and to move it there along the highest of those modes, up to three (only the highest of a degenerate set), allowing for a small change in their shape. All keep that one lattice. Each method's own would change its values. There is no dispersion term, spin–orbit coupling, temperature or zero-point expansion of the lattice.", "lab_check": "For modes of heavier atoms, r²SCAN passed a check against 45 measured lines in semiconductors, with none in an oxide. It found no mode for one. Its harmonic values of the rest were 2.0% off on average and 9% at worst, and its changes between defects in one host were 8% off, with the right sign in 269 of the 270 that were over 3%. HSE06 was about 2% off, and PBEsol and RPBE 3 to 4% too low. Over both H and heavier atoms, 45 isotope shifts were 4.6% off. Most of the measured lines were read in abstracts, reviews and tables, and no mode in a gap of the host's bands was among them.", "known_error": "In 95 defects in oxides, nitrides and other crystals with wide gaps, a cell of about twice this size changed local modes by 0.5% on average and 2.6% at most, but for one that relaxed otherwise. A 2×2×2 k-mesh changed those of about 120 defects by 0.2% on average and 3% at most. Harder PAW files at 950 eV changed 115 defects' modes by 0.5% on average and 7% at most. Moving every atom changed three defects' by at most 0.2%. A mode near a band's edge can count as local in one cell and not in another, and one can be missed if it's weakly localised, above all in a gap, or if it lies mostly on a displaced neighbour. Under 1,000 cm⁻¹ HSE06's values, which come from its forces, are now and then rough. ", "definitions": "A local mode here lies outside the perfect crystal's phonon bands (over 1% above their top, or in a gap and 2.5% clear of them), and has at least 30% of its kinetic energy on the light atoms and their neighbours. The defect's other atoms may have modes of their own, which are given apart, and only where they were calculated and lie over 2% above the bands. The point group is that of the atoms within about 3 Å of the defect, to 0.05 Å. Modes that it makes degenerate are given as one, at their mean, since the cell's shape and its k-points can split them, and can lower the point group too. Wavenumbers are harmonic unless they're called anharmonic, and are for each element's commonest isotope. Whether a mode shows in infrared absorption or Raman scattering isn't calculated. A light atom's force constants and own wavenumbers are with every other atom held, along its three principal axes, and aren't lines of a spectrum. Its quartiles are those of the wavenumbers among which its kinetic energy along that axis is shared once all atoms move. Inside the host's bands these are rough, since they rest mostly on the perfect crystal's force constants, and are no sharp lines. A small v is a vacancy.", "structure_in_r²SCAN": {"shape": "One C lies 0.69 Å from a 4-fold site of Si, with 3 N at 1.38 to 1.40 Å. One Ge lies on a 4-fold site of Si, with 4 N at 1.80 to 1.91 Å. Those two atoms are 2.90 Å apart.", "point_group": "C1", "atoms_Å": {"C#1": "0.000 0.000 0.000", "N#2": "-0.784 -1.137 0.025", "N#3": "0.337 0.639 1.190", "N#4": "0.338 0.592 -1.225", "Ge#5": "0.587 -0.326 2.816", "N#6": "2.090 -1.424 0.055"}, "largest_force_left_eV/Å": 0.005}, "electrons_in_r²SCAN": {"net_spin_μB": 1, "moments_in_the_atoms'_spheres_μB": {"N#6": 0.56}, "least_gap_within_one_spin_at_the_k_point_eV": 1.53, "energies_of_other_net_spins_above_it_unrelaxed_eV": {"3 μB": 3.58}}, "top_of_the_host's_phonon_bands_in_r²SCAN": "1121 cm⁻¹, from the force constants of a perfect cell of 168 sites. Those lack the long-range field of the longest longitudinal optical waves, which may lie higher, or in a gap. Without that field a gap among the optical bands can also close, and a mode in it then isn't listed.", "local_modes": [{"r²SCAN_wavenumber_cm⁻¹": 1276, "degeneracy": 1, "lies": "14% above the host's phonon bands", "shares_of_its_kinetic_energy": {"C#1": 0.63, "N#2": 0.18, "N#3": 0.06, "N#4": 0.03}, "moves_for_a_longest_of_1": {"C#1": "0.48 0.87 0.14", "N#2": "-0.31 -0.40 -0.02", "N#3": "-0.08 -0.24 -0.13", "N#4": "-0.06 -0.20 0.02"}, "changes_of_bonds_with_those_moves": {"C#1–N#2": 1.48, "C#1–N#3": -0.87, "C#1–N#4": -0.47}, "direction_of_C#1's_move": "82° from the c axis", "isotopes_in_r²SCAN": [{"change": "¹³C in place of ¹²C at C#1", "wavenumber_cm⁻¹": 1245, "shift_cm⁻¹": -30.9}, {"change": "¹⁵N in place of ¹⁴N at N#2", "wavenumber_cm⁻¹": 1269, "shift_cm⁻¹": -7.4}], "by_method_cm⁻¹": {"r²SCAN": 1276, "HSE06": 1308, "PBEsol": 1272, "RPBE": 1270}, "methods'_range_as_%_of_their_mean": 3.0}, {"r²SCAN_wavenumber_cm⁻¹": 1228, "degeneracy": 1, "lies": "10% above the host's phonon bands", "shares_of_its_kinetic_energy": {"C#1": 0.63, "N#3": 0.11, "N#4": 0.1, "N#2": 0.04}, "moves_for_a_longest_of_1": {"C#1": "-0.07 -0.11 0.99", "N#2": "0.07 0.08 -0.21", "N#3": "-0.07 -0.07 -0.38", "N#4": "0.07 0.08 -0.36"}, "changes_of_bonds_with_those_moves": {"C#1–N#2": -0.26, "C#1–N#3": -1.15, "C#1–N#4": 1.29}, "direction_of_C#1's_move": "7° from the c axis", "isotopes_in_r²SCAN": [{"change": "¹³C in place of ¹²C at C#1", "wavenumber_cm⁻¹": 1198, "shift_cm⁻¹": -29.4}], "by_method_cm⁻¹": {"r²SCAN": 1228, "HSE06": 1258, "PBEsol": 1233, "RPBE": 1229}, "methods'_range_as_%_of_their_mean": 2.4}], "light_atoms_in_r²SCAN": [{"atom": "C#1", "neighbours_Å": {"N#2": 1.381, "N#3": 1.392, "N#4": 1.402}, "principal_axes": [{"axis": "0.47 0.87 0.16", "force_constant_eV/Å²": 52.4, "own_wavenumber_cm⁻¹": 1090, "quartiles_cm⁻¹": [710, 1280, 1280]}, {"axis": "0.09 0.14 -0.99", "force_constant_eV/Å²": 48.8, "own_wavenumber_cm⁻¹": 1051, "quartiles_cm⁻¹": [630, 1230, 1230]}, {"axis": "0.88 -0.48 0.01", "force_constant_eV/Å²": 15.9, "own_wavenumber_cm⁻¹": 601, "quartiles_cm⁻¹": [420, 640, 690]}]}], "bonds_by_method_Å": {"mean from C#1 to N#2, N#3 and N#4": {"r²SCAN": 1.392, "HSE06": 1.386, "PBEsol": 1.392, "RPBE": 1.395}}, "host_crystal": {"primitive_cell_Å": ["0.0000 0.0000 -2.9061", "3.8027 -6.5865 0.0000", "-7.6055 0.0000 0.0000"], "supercell_matrices": {"84 sites": [[2, 1, 0], [2, -1, -1], [-2, 0, -1]]}}, "run_times": ["r²SCAN relaxation, force constants and local modes, in VASP, in the small cell (84 atoms): 2,551 s on 16 vCPUs (AMD EPYC).", "HSE06 relaxation and displacements, in VASP, in the small cell (84 atoms): 1,232 s on 32 vCPUs (AMD EPYC).", "PBEsol relaxation and displacements, in VASP, in the small cell (84 atoms): 558 s on 16 vCPUs (Intel Xeon).", "RPBE relaxation and displacements, in VASP, in the small cell (84 atoms): 639 s on 16 vCPUs (AMD EPYC).", "r²SCAN single point at another spin, in VASP, in the small cell (84 atoms): 218 s on 16 vCPUs (Intel Xeon)."]}